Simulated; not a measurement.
{"film": "amorphous In–Ga oxide (In:Ga = 1:1)", "defect": "an oxygen vacancy", "series": "Oxygen vacancies in amorphous In–Ga oxide (In:Ga = 1:1), from site to site", "method": "Plane-wave PAW DFT in our DFT code, at the one k-point (¼, ¼, ¼) and at the film's own fixed lattice. r²SCAN found the structures, with the middle of a smooth cutoff at 330 eV in the searches and then at 540 eV. HSE06, DD-PBE0 and HISS are single points at those structures, at 510 eV. DD-PBE0 has 1/ε∞ = 0.275 of exact exchange, by the film's calculated ε∞, and HISS is a double range-separated hybrid. An even number of electrons was relaxed without spin, and then tested for a lower magnetic state in r²SCAN, but in the hybrids only at saddles with a narrow gap. \"HSE06, relaxed\" is no single point, but has each structure converged again in HSE06. At each charge DFT relaxed starting structures about the site, and for a full shell that stayed there a learned potential proposed more. The lowest form at the site was taken, which needn't be the lowest in the cell. Where hops were searched, it then settled, step by step, into any lower minimum that it reaches with its electrons kept, either over less than 0.2 eV or, if that minimum is no hop away, by a way no higher than its lowest hop. Values are for the settled form unless they say otherwise. A vacancy lies at that O site of the perfect film which is left over when all O are matched to those by the least movement, so it can move while trapped electrons stay on some of the same metals. An ionised one often settles at another site, and its main level then includes that move. Annealing, which wasn't done, would let an ionised one find lower sites and the glass close up further about it, and so raise its levels. A hop moves an O or H by over 1.5 Å to another site, or changes what an H is bonded to. It keeps any trapped electrons at every minimum and saddle on its way, and in r²SCAN has a barrier back of at least 0.15 eV. Its barrier is r²SCAN's highest saddle over the start, with no zero-point energy or correction for images. Where it has several, those within 0.1 eV of that one were tested too, and some lower ones, as where its prefactor is large. Its rate adds the waiting time over any of them that lengthens the wait by a quarter or more in some method. An untested one may still be the slowest. A rate is along that one way, and counts no time in any minimum but the start. A hop's end may fall further. A single hop may be undone, so these aren't the activation energies of diffusion. Climbing-image nudged elastic bands (NEBs) ran towards the likeliest neighbouring minima. A saddle was sought at each hump, and any that converged was relaxed down both sides, until saddles, or NEBs with no hump, joined the two ends, or a few rounds had run. The lowest hops found are given, with each sort of end in turn. Rates are from harmonic transition-state theory with quantum modes and no thermal expansion, times Skodje and Truhlar's tunnelling factor for a parabolic barrier. A prefactor is one saddle's rate divided by exp(−barrier/kT), so it includes the zero-point energy, which the barrier leaves out. Every method's rate has r²SCAN's prefactor, in which any other mode within 15 cm⁻¹ of zero counts as 15. The modes are the whole cell's, at the lower cutoff. Structures and charges are r²SCAN's. In, Ga and Zn count as bonded to O within 2.65, 2.35 and 2.5 Å, and to H within 2.45, 2.2 and 2.25. A bond to O is broken or made if it passes that by 0.15 Å on both sides. Coordinates are in Å from the O, the vacant site, the H or the middle of two H.", "film's_making": "The film is modelled by 8 cubic, periodic and stoichiometric cells of 180 atoms, with no surface and no hydrogen of their own. A learned potential cooled each from a melt, at 10 K/ps from 1,900 to 700 K, at no pressure. r²SCAN relaxed the cells to zero pressure, though a cube keeps a shear stress of about 1 GPa, and aged them: it put a vacancy (neutral, and +2) or a proton at each O, or a hydride beside each metal atom, relaxed, undid that and relaxed again, and kept any form that was over 0.04 eV lower with no O–O or metal–metal bond. A wider search can still find lower ones. A sputtered or ALD film isn't made so, and its structure may differ.", "known_errors": "At 34 sites r²SCAN's search was repeated with twice the effort and another seed. Of their 50 lowest barriers, 37 stayed within 0.05 eV. The rest moved by a median of 24%, and three several-fold, mostly as the defect began in another form. At the full cutoff and with opposite finite differences, 12 hops' r²SCAN prefactors moved by 0.08 of a decade (root mean square; 20%), but the harmonic approximation itself wasn't tested. Converged again in cells eight times as large, in r²SCAN at the lower cutoff, 61 barriers moved by 0.10 eV (root mean square; 12% of their mean), and most where the defect rearranges the film widely. Nine more had saddles whose filled level lay over r²SCAN's conduction edge or within 0.3 eV of it, and at least four of those ionised. Even with their electrons kept at the defect, the nine fell by 25% on average (17% in HSE06 at those structures), and two by over 75%. At the same structures, 31 r²SCAN barriers differed in VASP by 0.05 eV (root mean square; 6%). Against the RPA at the same structures, 36 barriers of defects with H were on average 12% lower in r²SCAN, and 7 to 8% in HSE06 and DD-PBE0, while HISS's scattered by 12%. For 24 of bare vacancies, the root mean square difference was 5% in HSE06 and DD-PBE0, 10% in r²SCAN and 14% in HISS. ", "lab_check": "We found no measured barrier or rate that is known to be this defect's, so these values are unchecked. Models of films' anneals and transistors' drift that were built on like calculations have missed their tests against measurements.", "cell": {"atoms": "In36 Ga36 O108", "side_Å": 13.2, "film's_density_g/cm³": 6.02}, "site": "cell 3, site 111 (InGa2), an O that was chosen at random, apart from its cell's others", "charges": [{"charge": "+2", "start": {"vacant_O_site_in_the_perfect_film": {"its_metals_(and_how_many_O_each_has)": "Ga at 1.84 Å (4 O), Ga at 1.84 Å (4 O), In at 2.18 Å (6 O)", "Bader_charge_e": -1.32, "electron's_potential_energy_over_the_mean_at_O_eV": -0.13}}, "search": "17 relaxations at neighbouring places, 54 NEBs and 55 saddles", "hops": [{"hop": "the vacancy moves", "saddles_on_the_way": 1, "film's_change": {"furthest_move": "O by 1.59 Å", "move_over_0.5_Å": "7 O and 2 Ga", "bonds_broken": "5 In–O and 1 Ga–O", "bonds_made": "6 In–O and 2 Ga–O"}, "saddle": {"its_unstable_mode_moves_most": "O", "moving_O's_metals": "Ga at 1.80 Å (4 O), Ga at 1.82 Å (4 O)", "atoms_within_3.5_Å_of_the_moving_O_xyz": "O 0.00 0.00 0.00; Ga -0.93 -1.24 0.91; Ga 0.04 0.35 -1.79; O 1.83 0.88 -1.49; In 2.28 -1.14 -0.89; O 0.19 -2.11 2.05; O -2.19 -2.01 -0.14; O 0.59 -2.56 -1.44; O -1.75 -0.42 2.45; O -1.48 0.73 -2.63; In -1.72 1.59 2.25; Ga 2.73 1.88 -0.14", "imaginary_wavenumber_cm⁻¹": 93}, "end": {"metals_about_the_emptied_site": "In2Ga"}, "end_over_the_start_eV": {"r²SCAN": 0.48, "HSE06": 0.59, "DD-PBE0": 0.63, "HISS": 0.82, "HSE06, relaxed": 0.61}, "barrier_eV": {"r²SCAN": 0.95, "HSE06": 1.05, "DD-PBE0": 1.09, "HISS": 1.27, "HSE06, relaxed": 1.06}, "barrier's_range_across_methods": {"eV": 0.32, "percent_of_their_mean": 30}, "zero-point_change_eV": -0.05}, {"hop": "the vacancy moves", "saddles_on_the_way": 3, "at_the_highest": "a rearrangement on the way", "film's_change": {"furthest_move": "O by 1.95 Å", "move_over_0.5_Å": "11 O, 2 Ga and 1 In", "bonds_broken": "4 In–O and 4 Ga–O", "bonds_made": "5 In–O and 4 Ga–O"}, "saddle": {"its_unstable_mode_moves_most": "O", "moving_O's_metals": "Ga at 1.77 Å (3 O), In at 2.02 Å (4 O)", "atoms_within_3.5_Å_of_the_moving_O_xyz": "O 0.00 0.00 0.00; Ga -0.67 1.20 -1.12; In 1.35 -1.15 -0.97; O 0.32 2.70 -0.62; Ga -1.94 -1.53 1.59; O -0.38 -1.72 2.46; Ga 2.10 2.30 0.15; O 0.01 -2.68 -1.60; O -2.73 -1.66 -0.01; O 3.04 0.77 0.58; O 1.79 -2.61 0.56; O -2.06 1.11 -2.19; O 0.28 -0.10 -3.23", "imaginary_wavenumber_cm⁻¹": 42}, "end": {"metals_about_the_emptied_site": "Ga3"}, "end_over_the_start_eV": {"r²SCAN": -0.66, "HSE06": -0.56, "DD-PBE0": -0.49, "HISS": -0.3, "HSE06, relaxed": -0.54}, "barrier_eV": {"r²SCAN": 1.51, "HSE06": 1.61, "DD-PBE0": 1.67, "HISS": 1.93, "HSE06, relaxed": 1.62}, "barrier's_range_across_methods": {"eV": 0.42, "percent_of_their_mean": 25}, "zero-point_change_eV": -0.07}, {"hop": "the vacancy moves", "saddles_on_the_way": 4, "at_the_highest": "a rearrangement on the way", "film's_change": {"furthest_move": "O by 2.54 Å", "move_over_0.5_Å": "10 O, 5 Ga and 2 In", "bonds_broken": "6 In–O and 5 Ga–O", "bonds_made": "5 In–O and 9 Ga–O"}, "saddle": {"its_unstable_mode_moves_most": "O", "moving_O's_metals": "Ga at 1.82 Å (4 O), In at 2.05 Å (5 O)", "atoms_within_3.5_Å_of_the_moving_O_xyz": "O 0.00 0.00 0.00; Ga -1.55 -0.94 -0.09; In 0.92 0.69 1.69; O 0.91 -1.33 2.26; Ga 1.37 -2.33 0.75; Ga -0.46 2.76 -0.64; O 0.69 2.68 0.82; O -1.82 -1.15 -1.94; O -1.39 -2.42 1.13; O -1.07 1.97 -2.12; In -0.58 0.24 -3.12; O 0.61 -3.09 -0.65; O -3.22 -0.13 0.18; O 1.43 -0.40 -2.90; O 2.36 2.04 -1.07", "imaginary_wavenumber_cm⁻¹": 112}, "end": {"metals_about_the_emptied_site": "InGa2"}, "end_over_the_start_eV": {"r²SCAN": 0.44, "HSE06": 0.55, "DD-PBE0": 0.62, "HISS": 0.89, "HSE06, relaxed": 0.57}, "barrier_eV": {"r²SCAN": 1.6, "HSE06": 1.77, "DD-PBE0": 1.84, "HISS": 2.18, "HSE06, relaxed": 1.79}, "barrier's_range_across_methods": {"eV": 0.58, "percent_of_their_mean": 32}, "zero-point_change_eV": -0.12}]}, {"charge": "0", "start": {"vacant_O_site_in_the_perfect_film": {"its_metals_(and_how_many_O_each_has)": "Ga at 1.84 Å (4 O), Ga at 1.84 Å (4 O), In at 2.18 Å (6 O)", "Bader_charge_e": -1.32, "electron's_potential_energy_over_the_mean_at_O_eV": -0.13}, "trapped_electrons": {"of_the_highest_filled_level": "Ga with 3 O has 19% (and gains 0.63 e), Ga with 3 O has 17% (and gains 0.58 e)", "closest_of_those_metals": "Ga–Ga at 2.58 Å, against 3.30 in the perfect film"}}, "search": "11 relaxations at neighbouring places, 21 NEBs and 27 saddles", "ionising": "It can give electrons to the conduction band. In r²SCAN the lowest such way found has its top 0.84 eV over the start. That is only an upper bound, and has no rate, since the band lies well over its true edge at this k-point. That way is lower than any hop that was found at this charge, so in r²SCAN it would probably ionise first.", "hops": [{"hop": "the vacancy moves", "saddles_on_the_way": 2, "film's_change": {"furthest_move": "O by 2.77 Å", "move_over_0.5_Å": "3 O", "bonds_broken": "4 In–O and 3 Ga–O", "bonds_made": "3 In–O and 3 Ga–O"}, "saddle": {"its_unstable_mode_moves_most": "O", "moving_O's_metals": "Ga at 1.87 Å (3 O), In at 2.02 Å (5 O), Ga at 2.25 Å (4 O)", "atoms_within_3.5_Å_of_the_moving_O_xyz": "O 0.00 0.00 0.00; Ga -1.40 1.19 -0.33; In 1.01 -1.23 -1.24; Ga -1.68 -0.81 1.27; Ga 1.61 2.01 0.36; O -0.22 2.68 -0.34; O 2.77 0.65 0.84; O 1.57 -2.55 0.50; O -0.71 -1.76 2.48; O -2.37 0.91 -1.87; O -0.28 -2.87 -1.51; O -0.02 -0.46 -3.24; O -2.83 -1.89 0.31", "imaginary_wavenumber_cm⁻¹": 177}, "end": {"trapped_electrons": {"of_the_highest_filled_level": "In with 4 O has 21% (and gains 0.65 e), Ga with 3 O has 18% (and gains 0.50 e)", "closest_of_those_metals": "In–Ga at 2.81 Å, against 3.33 in the perfect film"}, "metals_about_the_emptied_site": "In2Ga"}, "end_over_the_start_eV": {"r²SCAN": -0.74, "HSE06": -0.89, "DD-PBE0": -0.93, "HISS": -1.08, "HSE06, relaxed": -0.94}, "barrier_eV": {"r²SCAN": 1.05, "HSE06": 1.08, "DD-PBE0": 1.11, "HISS": 1.22, "HSE06, relaxed": 1.05}, "barrier's_range_across_methods": {"eV": 0.17, "percent_of_their_mean": 15}, "zero-point_change_eV": -0.03}], "notes": ["Its first way out only rearranged the O about it, while its electrons stayed on the same two metals. The search went on past such minima, and counted them as its own site."]}], "note_on_the_runs": "A run of rough relaxations has up to four, with the time of all and the steps of the longest.", "run_times": ["rough r²SCAN relaxations of a search, in our DFT code, 9 runs (179 atoms): 273 to 472 s each on 8 vCPUs (AMD EPYC).", "rough r²SCAN bands, with their saddles and descents, in our DFT code, 70 runs (179 atoms): 155 to 2,064 s each on 8 vCPUs (AMD EPYC, Intel Xeon).", "r²SCAN saddle search and single point, in our DFT code, 5 runs (179 atoms): 277 to 510 s each on 8 vCPUs (AMD EPYC, Intel Xeon).", "single points in HSE06, DD-PBE0, HISS, with the search for lower states, in our DFT code, 6 runs (179 atoms): 45 to 80 s each on one H200.", "HSE06 saddle search and single point, in our DFT code, 3 runs (179 atoms): 31 to 34 s each on one H200.", "r²SCAN relaxation and single point, in our DFT code, 4 runs (179 atoms): 256 to 514 s each on 8 vCPUs (AMD EPYC, Intel Xeon).", "HSE06 relaxation and single point, in our DFT code, 3 runs (179 atoms): 20 to 34 s each on one H200.", "the whole cell's rough r²SCAN force constants, by finite differences, in our DFT code, 5 runs (179 atoms): 198 to 230 s each on one H200.", "rough r²SCAN bands, with their saddles and descents, in our DFT code, 5 runs (179 atoms): 31 to 54 s each on one H100.", "single points in HSE06, DD-PBE0, HISS, with the search for lower states, in our DFT code, 2 runs (179 atoms): 42 to 54 s each on one H100.", "HSE06 saddle search and single point, in our DFT code (179 atoms): 45 s on one H100.", "HSE06 relaxation and single point, in our DFT code (179 atoms): 31 s on one H100.", "the whole cell's rough r²SCAN force constants, by finite differences, in our DFT code, 2 runs (179 atoms): 205 to 209 s each on one H100.", "single points in r²SCAN, HSE06, DD-PBE0, HISS, with the search for lower states, in our DFT code, 3 runs (179 atoms): 41 to 62 s each on one H100."]}